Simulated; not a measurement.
{"series": "Crystals of Nb and Zn", "what_changes": "the composition, and with it the structure", "about": "These values are gathered from the members' own records, and the series may have further members that aren't given here. A pair of members is compared in the methods that have both. The methods disagree on it if two put it in opposite orders, each by more than any stated margin, and it's otherwise too close to tell if one is within that margin. Signs are counted likewise. A percentage is null where the mean size is within the margin. Agreement between methods doesn't show that they're right.", "quantities": [{"quantity": "the static energy of formation from the elements, in eV an atom", "methods_and_checks": ["Plane-wave PAW DFT, with no Hubbard U or spin–orbit coupling. rev-vdW-DF2 made the structures, and the other functionals are single points on those. Each energy had a search for lower electronic states, and is extrapolated to no smearing. optB88-vdW is close kin to rev-vdW-DF2, so their agreement shows little, and RPBE has no dispersion, which leaves layered and molecular crystals strained or unbound. This sort of solid hasn't been checked against measurements here."], "members": [{"member": "Nb6Zn7 in R-3m (166)", "rev-vdW-DF2": -0.14, "r²SCAN+rVV10": -0.215, "optB88-vdW": -0.127, "RPBE": -0.124}, {"member": "NbZn2 in P6_3/mmc (194)", "rev-vdW-DF2": -0.16, "r²SCAN+rVV10": -0.245, "optB88-vdW": -0.144, "RPBE": -0.136}, {"member": "NbZn3 in Pm-3m (221)", "rev-vdW-DF2": -0.166, "r²SCAN+rVV10": -0.21, "optB88-vdW": -0.164, "RPBE": -0.146}, {"member": "NbZn16 in Cmcm (63)", "rev-vdW-DF2": -0.035, "r²SCAN+rVV10": -0.056, "optB88-vdW": -0.032, "RPBE": -0.031}], "agreement": {"margin": 0.01, "all methods": {"on_each_member's_sign": {"agree": 4, "disagree": 0}, "on_each_pair's_order": {"agree": 4, "disagree": 1, "too_close_to_tell": 1}}, "r²SCAN+rVV10 against rev-vdW-DF2": {"on_each_member's_sign": {"agree": 4, "disagree": 0}, "on_each_pair's_order": {"agree": 4, "disagree": 0, "too_close_to_tell": 2}, "mean_difference": -0.0562, "mean_absolute_difference_as_percent_of_the_mean_size": 44.9, "mean_absolute_difference_in_changes_between_members_as_percent_of_their_mean_size": 54.0}, "optB88-vdW against rev-vdW-DF2": {"on_each_member's_sign": {"agree": 4, "disagree": 0}, "on_each_pair's_order": {"agree": 5, "disagree": 0, "too_close_to_tell": 1}, "mean_difference": 0.0085, "mean_absolute_difference_as_percent_of_the_mean_size": 6.8, "mean_absolute_difference_in_changes_between_members_as_percent_of_their_mean_size": 12.6}, "RPBE against rev-vdW-DF2": {"on_each_member's_sign": {"agree": 4, "disagree": 0}, "on_each_pair's_order": {"agree": 5, "disagree": 0, "too_close_to_tell": 1}, "mean_difference": 0.016, "mean_absolute_difference_as_percent_of_the_mean_size": 12.8, "mean_absolute_difference_in_changes_between_members_as_percent_of_their_mean_size": 15.5}}}]}